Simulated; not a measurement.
{"material": "P-3m1 BaMg₂Bi₂(0001) on R-3 In₆WO₁₂(0001)", "family": "junctions of semiconductors and insulators", "design": {"substrate": "In6WO12", "film": "BaMg2Bi2", "fit": 1}, "method": "One abrupt interface between two stoichiometric slabs in vacuum, at 0 K, with the film strained to the substrate. Indices are on the axes of each space group's standard setting. Each crystal was relaxed beforehand in r²SCAN+rVV10 in VASP. The learned potential PET-MAD ranked its faces and endings, and with D3 chose the arrangement, and but for magnetic metals and some other magnets set the film's thinning and inner displacements and each slab's far face, which DFT holds as they are. r²SCAN+rVV10 in our DFT code (PAW, 480 eV, dipole correction) relaxed up to 6 Å on each side of the interface, and the same atoms of each slab alone, for up to three pairs of endings. The values are those of the pair with the highest work of separation less the cost of its two cuts, which is the potential's less what the bare slabs gain in DFT. Band edges are those of the unstrained bulk crystals in HSE06, plus any spin–orbit shift, lined up by the atoms' potentials in each slab's middle, and followed to the interface along any field there. The spin–orbit shifts of BaMg₂Bi₂ are HSE06's own, on that build. They're how far the whole zone's edges move, against the mean potential, when the coupling is turned on. The spin–orbit shifts of In₆WO₁₂ are from r²SCAN in VASP.", "check_against_measurements": {"summary": "The valence offsets were compared with published measurements on 103 pairs, whatever face was measured, and the conduction offsets on 40, many of them derived from measured gaps. They were 0.91 and 0.93 eV off (root mean square). Half of the valence offsets were within 0.38 eV, but 19 missed by over 1 eV, and the worst by 3.9 eV. Sorted afterwards, those with a face that is said to be made neutral by a partly filled plane, or with a warning of a field, did no better than predicting no change, and those with a gap of over 6 eV were about 1.2 eV off. The work and the dipole are unchecked. About a fifth of the library was added after this comparison: most of its magnets, ordered alloys and semimetals, every crystal of over 24 atoms, and those with Pr, Nd or a noble gas.", "properties": {"valence offset": {"bar": "missed, with a mean error in a change of 0.92 eV, against a bar of 0.35 and 1.76 for predicting no change", "least_change_taken_as_resolved": "0.95 eV"}, "conduction offset": {"bar": "missed, with a mean error in a change of 0.70 eV, against a bar of 0.35 and 1.42 for predicting no change", "least_change_taken_as_resolved": "0.95 eV"}}}, "warnings": ["Nothing tests how far the two crystals would react in time, or whether this interface could be grown. Other faces, endings or oxygen contents can give very different values."], "caution": "Some of these results are doubtful; see the notes after them.", "substrate": {"formula": "In6WO12", "space_group": "R-3", "lattice_lengths_A": [9.497, 9.497, 8.948], "face": "(0001)", "cells_in_the_ending": 1, "outer_planes_before_relaxing": "O₃, O₃ at 0.5 Å, In₃W at 0.9 Å, In₃ at 1.3 Å", "on_the_relaxed_bare_face": "each element's outermost atom lies at a depth of 0.0 Å for O, 0.8 Å for W and 0.9 Å for In", "hse06_gap_eV": 3.72, "r2scan_rvv10_gap_without_spin_orbit_coupling_eV": 2.7, "spin_orbit_coupling_included": true, "bare_ionisation_energy_eV": 8.07, "bare_electron_affinity_eV": 4.35}, "film": {"formula": "BaMg2Bi2", "space_group": "P-3m1", "lattice_lengths_A": [4.86, 4.86, 8.248], "face": "(0001)", "cells_in_the_ending": 1, "outer_planes_before_relaxing": "Mg, Bi at 0.9 Å", "on_the_relaxed_bare_face": "each element's outermost atom lies at a depth of 0.0 Å for Mg, 0.6 Å for Bi and 3.0 Å for Ba", "note": "The lattice lengths are the unstrained crystal's, and the bare levels the strained film's.", "hse06_gap_eV": 0.49, "r2scan_rvv10_gap_without_spin_orbit_coupling_eV": 1.05, "spin_orbit_coupling_included": true, "bare_ionisation_energy_eV": 3.29, "bare_electron_affinity_eV": 2.81}, "fit": "4 cells of BaMg₂Bi₂(0001) on 1 of In₆WO₁₂(0001), with [1-210] along [11-20], in 78.1 Å² and 193 atoms; the film is strained by −2.3% and −2.3% in the plane and +1.7% along its normal", "values": {"valence_offset_eV": 3.78, "conduction_offset_eV": 0.55, "work_of_separation_J_per_m2": 1.05, "shortest_distance_across_A": 1.95, "interface_dipole_eV": -0.99, "alignment": "a broken gap (type III), with the lower conduction edge in In₆WO₁₂ and the higher valence edge in BaMg₂Bi₂"}, "standard_errors": {}, "definitions": {"valence_offset_eV": "The film's valence edge less the substrate's.", "conduction_offset_eV": "The film's conduction edge less the substrate's.", "work_of_separation_J_per_m2": "The energy to part the interface into two relaxed slabs, with the film still strained.", "shortest_distance_across_A": "The shortest distance between an atom of the substrate and one of the film.", "interface_dipole_eV": "How far joining raises the film's levels against the substrate's, from where a common vacuum level puts them."}, "search": ["the learned potential PET-MAD, with D3's dispersion, relaxed 32 placings, and has a work of separation of 1.09 J/m² for this one", "In₆WO₁₂ ends, before relaxing and in one cell of its face, in O₃, O₃ at 0.5 Å, In₃W at 0.9 Å, In₃ at 1.3 Å", "BaMg₂Bi₂ ends, before relaxing and in one cell of its face, in Mg, Bi at 0.9 Å"], "other_endings": [], "bonding": "shortest distance across 1.95 Å (Mg–O, the film's atom first); contacts within 1.17 times their covalent radii and 0.7 Å of both atoms' shortest: Mg–O 5.1 per nm² at 1.95–2.08 Å, Bi–In 2.6 per nm² at 3.17–3.32 Å", "structure": {"cell_A": [[9.497, 0.0, 0.0], [-4.748, 8.224, 0.0], [0.0, 0.0, 57.6]], "symbols": "O O O O O O In In In W In In In O O O O O O O O O O O O In In In W In In In O O O O O O O O O O O O In In In W In In In O O O O O O O O O O O O In In In W In In In O O O O O O O O O O O O In In In W In In In O O O O O O O O O O O O In In In W In In In O O O O O O O O O O O O In In In W In In In O O O O O O Mg Bi Ba Bi Mg Mg Bi Ba Bi Mg Mg Bi Ba Bi Mg Mg Bi Ba Bi Mg Mg Bi Ba Bi Mg Mg Bi Ba Bi Mg Mg Bi Ba Bi Mg Mg Bi Ba Bi Mg Mg Bi Ba Bi Mg Mg Bi Ba Bi Mg Mg Bi Ba Bi Mg Mg Bi Ba Bi Mg", "substrate_atoms": 133, "positions_from_the_learned_potential_A": [[0.8, 1.42, 6.53], [-3.93, 6.83, 6.52], [3.12, 8.22, 6.52], [4.02, 0.94, 6.96], [3.56, 4.27, 6.96], [6.67, 3.01, 6.96], [5.52, 4.82, 7.43], [6.16, 1.03, 7.43], [2.56, 2.37, 7.43], [9.49, 0.0, 7.34], [-0.98, 3.37, 7.87], [-1.34, 7.39, 7.87], [2.32, 5.69, 7.87], [0.89, 7.21, 8.02], [1.05, 3.85, 8.02], [-1.94, 5.39, 8.02], [4.11, 6.69, 8.64], [8.49, 1.32, 8.64], [1.65, 0.22, 8.64], [5.49, 4.18, 9.51], [5.62, 1.39, 9.51], [3.14, 2.66, 9.51], [-0.86, 3.71, 10.04], [-1.11, 7.11, 10.04], [1.97, 5.63, 10.04], [0.88, 7.52, 10.35], [1.32, 3.7, 10.35], [-2.21, 5.23, 10.35], [4.75, 2.74, 10.59], [3.89, 6.21, 10.74], [8.17, 1.75, 10.74], [2.18, 0.27, 10.74], [0.85, 1.81, 11.12], [-3.61, 6.59, 11.12], [2.76, 8.05, 11.12], [4.09, 1.28, 11.62], [3.81, 4.05, 11.62], [6.35, 2.9, 11.62], [0.66, 6.95, 12.48], [0.94, 4.18, 12.48], [-1.6, 5.32, 12.48], [3.9, 6.42, 12.99], [8.36, 1.64, 12.99], [1.98, 0.16, 12.99], [0.86, 2.05, 13.34], [-3.4, 6.45, 13.34], [2.54, 7.94, 13.34], [0.0, 5.48, 13.54], [3.88, 0.69, 13.74], [3.4, 4.52, 13.74], [6.96, 3.02, 13.74], [5.6, 4.54, 14.09], [5.88, 1.1, 14.09], [2.76, 2.58, 14.09], [-0.66, 4.02, 14.6], [-0.94, 6.79, 14.6], [1.6, 5.64, 14.6], [0.66, 1.47, 15.46], [-3.81, 6.92, 15.46], [3.15, 8.06, 15.46], [3.9, 0.94, 15.97], [3.61, 4.38, 15.97], [6.73, 2.9, 15.97], [5.61, 4.8, 16.33], [6.1, 0.97, 16.33], [2.54, 2.46, 16.33], [0.0, 0.0, 16.52], [-0.86, 3.43, 16.72], [-1.35, 7.26, 16.72], [2.21, 5.76, 16.72], [0.85, 7.28, 17.07], [1.13, 3.85, 17.07], [-1.98, 5.32, 17.07], [4.09, 6.76, 17.58], [8.56, 1.3, 17.58], [1.6, 0.16, 17.58], [5.41, 4.21, 18.44], [5.69, 1.44, 18.44], [3.15, 2.58, 18.44], [-0.85, 3.68, 18.96], [-1.13, 7.12, 18.96], [1.98, 5.65, 18.96], [0.86, 7.54, 19.31], [1.35, 3.71, 19.31], [-2.21, 5.2, 19.31], [4.75, 2.74, 19.5], [3.88, 6.17, 19.7], [8.15, 1.78, 19.7], [2.21, 0.28, 19.7], [0.85, 1.8, 20.05], [-3.61, 6.59, 20.05], [2.76, 8.06, 20.05], [4.09, 1.28, 20.56], [3.81, 4.05, 20.56], [6.35, 2.9, 20.56], [0.67, 6.94, 21.43], [0.92, 4.16, 21.42], [-1.61, 5.4, 21.43], [3.93, 6.42, 21.96], [8.35, 1.6, 21.96], [1.99, 0.17, 21.95], [0.87, 2.06, 22.26], [-3.42, 6.46, 22.26], [2.55, 7.94, 22.26], [-0.02, 5.49, 22.43], [3.88, 0.65, 22.7], [3.44, 4.48, 22.65], [6.91, 2.99, 22.65], [5.62, 4.59, 23.16], [5.87, 1.03, 23.09], [2.79, 2.55, 23.09], [-0.74, 4.04, 23.45], [-0.79, 6.79, 23.62], [1.65, 5.52, 23.46], [0.5, 1.77, 24.45], [-3.62, 7.3, 24.35], [3.14, 7.85, 24.47], [3.86, 0.91, 25.08], [3.63, 4.36, 25.01], [6.76, 2.76, 24.86], [5.68, 4.49, 25.42], [6.1, 0.85, 25.3], [2.46, 2.53, 25.27], [0.08, 0.03, 25.49], [-0.76, 3.33, 25.46], [-1.28, 7.12, 25.75], [2.32, 5.93, 25.41], [0.87, 7.17, 26.18], [1.1, 4.12, 26.21], [-1.9, 5.13, 25.93], [4.47, 6.7, 26.49], [8.29, 1.23, 26.43], [1.47, 0.69, 26.56], [-2.1, 6.86, 51.08], [2.65, 1.38, 50.45], [0.28, 0.01, 48.11], [-2.1, 6.86, 45.87], [2.65, 1.38, 44.91], [-2.1, 6.86, 42.91], [2.65, 1.38, 41.94], [0.28, 0.01, 39.71], [-2.1, 6.86, 37.48], [2.65, 1.38, 36.52], [-2.1, 6.86, 34.52], [2.65, 1.38, 33.56], [-4.43, 8.17, 31.36], [-1.84, 6.78, 28.91], [2.32, 1.26, 28.24], [5.02, 2.75, 51.08], [5.03, 5.49, 50.45], [2.65, 4.12, 48.11], [5.03, 2.75, 45.87], [5.03, 5.49, 44.91], [5.03, 2.75, 42.91], [5.03, 5.49, 41.94], [2.65, 4.12, 39.71], [5.03, 2.75, 37.48], [5.03, 5.49, 36.52], [5.03, 2.75, 34.52], [5.03, 5.49, 33.56], [2.75, 4.07, 31.25], [4.95, 2.83, 28.2], [4.97, 5.89, 28.22], [2.65, 6.86, 51.08], [7.4, 1.38, 50.45], [5.02, 0.01, 48.11], [2.65, 6.86, 45.87], [7.4, 1.38, 44.91], [2.65, 6.86, 42.91], [7.4, 1.38, 41.94], [5.03, 0.01, 39.71], [2.65, 6.86, 37.48], [7.4, 1.38, 36.52], [2.65, 6.86, 34.52], [7.4, 1.38, 33.56], [5.0, 0.11, 31.23], [2.59, 6.83, 29.41], [7.63, 1.27, 28.26], [0.28, 2.75, 51.08], [0.28, 5.49, 50.45], [-2.1, 4.12, 48.11], [0.28, 2.75, 45.87], [0.28, 5.49, 44.91], [0.28, 2.75, 42.91], [0.28, 5.49, 41.94], [-2.1, 4.12, 39.71], [0.28, 2.75, 37.48], [0.28, 5.49, 36.52], [0.28, 2.75, 34.52], [0.28, 5.49, 33.56], [-2.21, 4.15, 31.16], [0.26, 2.74, 29.51], [0.63, 5.15, 27.93]], "relaxed_positions_A": [[0.8, 1.42, 6.53], [-3.93, 6.83, 6.52], [3.12, 8.22, 6.52], [4.02, 0.94, 6.96], [3.56, 4.27, 6.96], [6.67, 3.01, 6.96], [5.52, 4.82, 7.43], [6.16, 1.03, 7.43], [2.56, 2.37, 7.43], [9.49, 0.0, 7.34], [-0.98, 3.37, 7.87], [-1.34, 7.39, 7.87], [2.32, 5.69, 7.87], [0.89, 7.21, 8.02], [1.05, 3.85, 8.02], [-1.94, 5.39, 8.02], [4.11, 6.69, 8.64], [8.49, 1.32, 8.64], [1.65, 0.22, 8.64], [5.49, 4.18, 9.51], [5.62, 1.39, 9.51], [3.14, 2.66, 9.51], [-0.86, 3.71, 10.04], [-1.11, 7.11, 10.04], [1.97, 5.63, 10.04], [0.88, 7.52, 10.35], [1.32, 3.7, 10.35], [-2.21, 5.23, 10.35], [4.75, 2.74, 10.59], [3.89, 6.21, 10.74], [8.17, 1.75, 10.74], [2.18, 0.27, 10.74], [0.85, 1.81, 11.12], [-3.61, 6.59, 11.12], [2.76, 8.05, 11.12], [4.09, 1.28, 11.62], [3.81, 4.05, 11.62], [6.35, 2.9, 11.62], [0.66, 6.95, 12.48], [0.94, 4.18, 12.48], [-1.6, 5.32, 12.48], [3.9, 6.42, 12.99], [8.36, 1.64, 12.99], [1.98, 0.16, 12.99], [0.86, 2.05, 13.34], [-3.4, 6.45, 13.34], [2.54, 7.94, 13.34], [0.0, 5.48, 13.54], [3.88, 0.69, 13.74], [3.4, 4.52, 13.74], [6.96, 3.02, 13.74], [5.6, 4.54, 14.09], [5.88, 1.1, 14.09], [2.76, 2.58, 14.09], [-0.66, 4.02, 14.6], [-0.94, 6.79, 14.6], [1.6, 5.64, 14.6], [0.66, 1.47, 15.46], [-3.81, 6.92, 15.46], [3.15, 8.06, 15.46], [3.9, 0.94, 15.97], [3.61, 4.38, 15.97], [6.73, 2.9, 15.97], [5.61, 4.8, 16.33], [6.1, 0.97, 16.33], [2.54, 2.46, 16.33], [0.0, 0.0, 16.52], [-0.86, 3.43, 16.72], [-1.35, 7.26, 16.72], [2.21, 5.76, 16.72], [0.85, 7.28, 17.07], [1.13, 3.85, 17.07], [-1.98, 5.32, 17.07], [4.09, 6.76, 17.58], [8.56, 1.3, 17.58], [1.6, 0.16, 17.58], [5.41, 4.21, 18.44], [5.69, 1.44, 18.44], [3.15, 2.58, 18.44], [-0.85, 3.68, 18.96], [-1.13, 7.12, 18.96], [1.98, 5.65, 18.96], [0.86, 7.54, 19.31], [1.35, 3.71, 19.31], [-2.21, 5.2, 19.31], [4.75, 2.74, 19.5], [3.88, 6.17, 19.7], [8.15, 1.78, 19.7], [2.21, 0.28, 19.7], [0.85, 1.8, 20.05], [-3.61, 6.59, 20.05], [2.76, 8.06, 20.05], [4.09, 1.28, 20.56], [3.81, 4.05, 20.56], [6.35, 2.9, 20.56], [0.68, 6.93, 21.39], [0.91, 4.14, 21.39], [-1.61, 5.39, 21.39], [3.93, 6.42, 21.94], [8.35, 1.6, 21.95], [1.99, 0.19, 21.92], [0.86, 2.07, 22.3], [-3.4, 6.46, 22.29], [2.55, 7.92, 22.29], [-0.01, 5.49, 22.43], [3.86, 0.68, 22.74], [3.47, 4.5, 22.68], [6.92, 2.98, 22.67], [5.64, 4.58, 23.15], [5.87, 1.03, 23.07], [2.78, 2.58, 23.09], [-0.72, 4.04, 23.44], [-0.84, 6.79, 23.57], [1.64, 5.55, 23.45], [0.52, 1.78, 24.47], [-3.64, 7.31, 24.3], [3.11, 7.83, 24.46], [3.84, 0.9, 25.01], [3.64, 4.4, 24.95], [6.78, 2.75, 24.85], [5.68, 4.48, 25.45], [6.09, 0.85, 25.32], [2.49, 2.55, 25.31], [0.08, 0.01, 25.51], [-0.74, 3.32, 25.48], [-1.33, 7.14, 25.73], [2.3, 5.93, 25.43], [0.81, 7.16, 26.16], [1.12, 4.14, 26.18], [-1.89, 5.14, 25.93], [4.52, 6.7, 26.51], [8.3, 1.19, 26.43], [1.49, 0.62, 26.56], [-2.16, 6.87, 51.11], [2.59, 1.39, 50.48], [0.22, 0.02, 48.15], [-2.16, 6.87, 45.91], [2.59, 1.39, 44.94], [-2.16, 6.87, 42.94], [2.59, 1.39, 41.98], [0.22, 0.02, 39.75], [-2.16, 6.87, 37.52], [2.59, 1.39, 36.56], [-2.16, 6.87, 34.56], [2.59, 1.39, 33.59], [-4.51, 8.21, 31.38], [-1.88, 6.78, 28.98], [2.25, 1.24, 28.27], [4.96, 2.76, 51.11], [4.97, 5.5, 50.48], [2.59, 4.13, 48.15], [4.97, 2.76, 45.91], [4.97, 5.5, 44.94], [4.97, 2.76, 42.94], [4.97, 5.5, 41.98], [2.59, 4.13, 39.75], [4.97, 2.76, 37.52], [4.97, 5.5, 36.56], [4.97, 2.76, 34.56], [4.97, 5.5, 33.59], [2.61, 4.11, 31.36], [4.89, 2.78, 28.01], [4.95, 5.86, 28.25], [2.59, 6.87, 51.11], [7.34, 1.39, 50.48], [4.96, 0.02, 48.15], [2.59, 6.87, 45.91], [7.34, 1.39, 44.94], [2.59, 6.87, 42.94], [7.34, 1.39, 41.98], [4.97, 0.02, 39.75], [2.59, 6.87, 37.52], [7.34, 1.39, 36.56], [2.59, 6.87, 34.56], [7.34, 1.39, 33.59], [4.97, 0.03, 31.38], [2.52, 6.82, 29.33], [7.58, 1.25, 28.24], [0.22, 2.76, 51.11], [0.22, 5.5, 50.48], [-2.16, 4.13, 48.15], [0.22, 2.76, 45.91], [0.22, 5.5, 44.94], [0.22, 2.76, 42.94], [0.22, 5.5, 41.98], [-2.16, 4.13, 39.75], [0.22, 2.76, 37.52], [0.22, 5.5, 36.56], [0.22, 2.76, 34.56], [0.22, 5.5, 33.59], [-2.19, 4.17, 31.35], [0.16, 2.8, 29.41], [0.54, 5.24, 27.85]], "largest_force_eV_per_A": 0.053}, "notes_on_the_results": {"warnings": ["The gap is broken only by edges that were corrected afterwards, with no charge allowed to follow.", "The comparison with measurements had no search of the whole zone, and took every spin–orbit shift from r²SCAN, so it doesn't test how the edges of BaMg₂Bi₂ are found here."]}, "run_times": ["structure search with the learned potential PET-MAD and D3 (193 atoms): 802 s on 16 vCPUs (AMD EPYC).", "r²SCAN+rVV10 potentials and edges of a bulk crystal in our DFT code, 2 runs (5 to 19 atoms): 4 to 9 s each on 16 vCPUs (AMD EPYC, Intel Xeon).", "HSE06 band edges of a bulk crystal in our DFT code (19 atoms): 12 s on 60 vCPUs (AMD EPYC).", "HSE06 band edges of a bulk crystal in our DFT code (5 atoms): 9 s on 16 vCPUs (AMD EPYC).", "r²SCAN+rVV10 relaxation of a slab in our DFT code, 3 runs (60 to 193 atoms): 52 to 654 s each on 16 vCPUs (AMD EPYC, Intel Xeon).", "r²SCAN+rVV10 single point of a slab in our DFT code (193 atoms): 447 s on 60 vCPUs (Intel Xeon).", "r²SCAN+rVV10 single point of a slab in our DFT code, 2 runs (60 to 133 atoms): 89 to 163 s each on 16 vCPUs (AMD EPYC, Intel Xeon).", "HSE06 band edges of In₆WO₁₂, at listed points and over the zone, in our DFT code (19 atoms): 17 s on 16 vCPUs (AMD EPYC).", "HSE06 band edges of BaMg₂Bi₂, at listed points and over the zone, in our DFT code (5 atoms): 14 s on 16 vCPUs (Intel Xeon).", "HSE06 band edges of BaMg₂Bi₂ over the zone, without and with spin–orbit coupling, each started from r²SCAN, in our DFT code (5 atoms): 392 s on 16 vCPUs (Intel Xeon)."]}